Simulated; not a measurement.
{"film": "amorphous Ga–Zn oxide (Ga:Zn = 2:1)", "defect": "an oxygen vacancy", "series": "Oxygen vacancies in amorphous Ga–Zn oxide (Ga:Zn = 2:1), from site to site", "method": "Plane-wave PAW DFT in our DFT code, at the one k-point (¼, ¼, ¼) and at the film's own fixed lattice. r²SCAN found the structures, with the middle of a smooth cutoff at 330 eV in the searches and then at 540 eV. HSE06, DD-PBE0 and HISS are single points at those structures, at 510 eV. DD-PBE0 has 1/ε∞ = 0.313 of exact exchange, by the film's calculated ε∞, and HISS is a double range-separated hybrid. An even number of electrons was relaxed without spin, and then tested for a lower magnetic state in r²SCAN, but in the hybrids only at saddles with a narrow gap. \"HSE06, relaxed\" is no single point, but has each structure converged again in HSE06. At each charge DFT relaxed starting structures about the site, and for a full shell that stayed there a learned potential proposed more. The lowest form at the site was taken, which needn't be the lowest in the cell. Where hops were searched, it then settled, step by step, into any lower minimum that it reaches with its electrons kept, either over less than 0.2 eV or, if that minimum is no hop away, by a way no higher than its lowest hop. Values are for the settled form unless they say otherwise. A vacancy lies at that O site of the perfect film which is left over when all O are matched to those by the least movement, so it can move while trapped electrons stay on some of the same metals. An ionised one often settles at another site, and its main level then includes that move. Annealing, which wasn't done, would let an ionised one find lower sites and the glass close up further about it, and so raise its levels. A hop moves an O or H by over 1.5 Å to another site, or changes what an H is bonded to. It keeps any trapped electrons at every minimum and saddle on its way, and in r²SCAN has a barrier back of at least 0.15 eV. Its barrier is r²SCAN's highest saddle over the start, with no zero-point energy or correction for images. Where it has several, those within 0.1 eV of that one were tested too, and some lower ones, as where its prefactor is large. Its rate adds the waiting time over any of them that lengthens the wait by a quarter or more in some method. An untested one may still be the slowest. A rate is along that one way, and counts no time in any minimum but the start. A hop's end may fall further. A single hop may be undone, so these aren't the activation energies of diffusion. Climbing-image nudged elastic bands (NEBs) ran towards the likeliest neighbouring minima. A saddle was sought at each hump, and any that converged was relaxed down both sides, until saddles, or NEBs with no hump, joined the two ends, or a few rounds had run. The lowest hops found are given, with each sort of end in turn. Rates are from harmonic transition-state theory with quantum modes and no thermal expansion, times Skodje and Truhlar's tunnelling factor for a parabolic barrier. A prefactor is one saddle's rate divided by exp(−barrier/kT), so it includes the zero-point energy, which the barrier leaves out. Every method's rate has r²SCAN's prefactor, in which any other mode within 15 cm⁻¹ of zero counts as 15. The modes are the whole cell's, at the lower cutoff. Structures and charges are r²SCAN's. In, Ga and Zn count as bonded to O within 2.65, 2.35 and 2.5 Å, and to H within 2.45, 2.2 and 2.25. A bond to O is broken or made if it passes that by 0.15 Å on both sides. Coordinates are in Å from the O, the vacant site, the H or the middle of two H.", "film's_making": "The film is modelled by 8 cubic, periodic and stoichiometric cells of 168 atoms, with no surface and no hydrogen of their own. A learned potential cooled each from a melt, at 10 K/ps from 1,900 to 700 K, at no pressure. r²SCAN relaxed the cells to zero pressure, though a cube keeps a shear stress of about 1 GPa, and aged them: it put a vacancy (neutral, and +2) or a proton at each O, or a hydride beside each metal atom, relaxed, undid that and relaxed again, and kept any form that was over 0.04 eV lower with no O–O or metal–metal bond. A wider search can still find lower ones. A sputtered or ALD film isn't made so, and its structure may differ.", "known_errors": "At 34 sites r²SCAN's search was repeated with twice the effort and another seed. Of their 50 lowest barriers, 37 stayed within 0.05 eV. The rest moved by a median of 24%, and three several-fold, mostly as the defect began in another form. At the full cutoff and with opposite finite differences, 12 hops' r²SCAN prefactors moved by 0.08 of a decade (root mean square; 20%), but the harmonic approximation itself wasn't tested. Converged again in cells eight times as large, in r²SCAN at the lower cutoff, 61 barriers moved by 0.10 eV (root mean square; 12% of their mean), and most where the defect rearranges the film widely. Nine more had saddles whose filled level lay over r²SCAN's conduction edge or within 0.3 eV of it, and at least four of those ionised. Even with their electrons kept at the defect, the nine fell by 25% on average (17% in HSE06 at those structures), and two by over 75%. At the same structures, 31 r²SCAN barriers differed in VASP by 0.05 eV (root mean square; 6%). Against the RPA at the same structures, 36 barriers of defects with H were on average 12% lower in r²SCAN, and 7 to 8% in HSE06 and DD-PBE0, while HISS's scattered by 12%. For 24 of bare vacancies, the root mean square difference was 5% in HSE06 and DD-PBE0, 10% in r²SCAN and 14% in HISS. ", "lab_check": "We found no measured barrier or rate that is known to be this defect's, so these values are unchecked. Models of films' anneals and transistors' drift that were built on like calculations have missed their tests against measurements.", "cell": {"atoms": "Ga48 Zn24 O96", "side_Å": 12.84, "film's_density_g/cm³": 5.08}, "site": "cell 6, site 94 (Ga2Zn), an O that was chosen at random, apart from its cell's others", "charges": [{"charge": "+2", "start": {"vacant_O_site_in_the_perfect_film,_which_isn't_the_chosen_one": {"its_metals_(and_how_many_O_each_has)": "Ga at 1.81 Å (4 O), Ga at 1.85 Å (4 O), Zn at 1.99 Å (4 O)", "Bader_charge_e": -1.34, "electron's_potential_energy_over_the_mean_at_O_eV": 0.46}}, "search": "17 relaxations at neighbouring places, 58 NEBs and 65 saddles, after pooling with another search in this cell", "hops": [{"hop": "the vacancy moves", "saddles_on_the_way": 3, "at_the_highest": "a rearrangement on the way", "film's_change": {"furthest_move": "O by 1.72 Å", "move_over_0.5_Å": "7 O, 2 Zn and 5 Ga", "bonds_broken": "7 Ga–O and 3 Zn–O", "bonds_made": "4 Ga–O and 4 Zn–O"}, "saddle": {"its_unstable_mode_moves_most": "Ga", "moving_O's_metals": "Ga at 1.87 Å (4 O), Zn at 2.11 Å (4 O), Ga at 2.14 Å (4 O)", "atoms_within_3.5_Å_of_the_moving_O_xyz": "O 0.00 0.00 0.00; Ga 0.66 -0.99 1.44; Zn -1.98 0.29 -0.68; Ga 0.20 -1.15 -1.79; Ga 0.30 2.29 0.80; O -1.56 -0.98 -2.09; O 2.50 -0.57 1.40; O 2.47 1.60 -0.83; O 0.66 -2.82 1.28; O 0.17 3.11 -0.78; O 0.01 -0.59 3.18; O -3.30 0.08 0.69; O 0.32 -3.00 -1.54; O -2.29 2.01 -1.53; O 1.56 -0.75 -2.94; Ga 3.17 1.15 0.91; O 1.95 2.43 1.57", "imaginary_wavenumber_cm⁻¹": 116}, "end": {"metals_about_the_emptied_site": "Ga2Zn"}, "end_over_the_start_eV": {"r²SCAN": 0.96, "HSE06": 1.03, "DD-PBE0": 1.02, "HISS": 1.04, "HSE06, relaxed": 1.02}, "barrier_eV": {"r²SCAN": 1.32, "HSE06": 1.38, "DD-PBE0": 1.42, "HISS": 1.42, "HSE06, relaxed": 1.38}, "barrier's_range_across_methods": {"eV": 0.1, "percent_of_their_mean": 8}, "zero-point_change_eV": -0.03, "rates": {"100 °C": {"prefactor_THz": 140.0, "log10_of_the_rate_per_second": {"r²SCAN": -3.6, "HSE06": -4.5, "DD-PBE0": -5.0, "HISS": -5.0, "HSE06, relaxed": -4.5}, "range_in_decades": 1.4}, "250 °C": {"prefactor_THz": 140.0, "log10_of_the_rate_per_second": {"r²SCAN": 1.5, "HSE06": 0.8, "DD-PBE0": 0.5, "HISS": 0.5, "HSE06, relaxed": 0.8}, "range_in_decades": 1.0}, "400 °C": {"prefactor_THz": 140.0, "log10_of_the_rate_per_second": {"r²SCAN": 4.3, "HSE06": 3.8, "DD-PBE0": 3.5, "HISS": 3.5, "HSE06, relaxed": 3.8}, "range_in_decades": 0.8}}}, {"hop": "the vacancy moves", "saddles_on_the_way": 2, "film's_change": {"furthest_move": "O by 1.83 Å", "move_over_0.5_Å": "7 O, 2 Zn and 2 Ga", "bonds_broken": "4 Ga–O and 3 Zn–O", "bonds_made": "2 Ga–O and 2 Zn–O"}, "saddle": {"its_unstable_mode_moves_most": "Ga", "moving_O's_metals": "Ga at 1.77 Å (4 O), Zn at 1.85 Å (3 O)", "atoms_within_3.5_Å_of_the_moving_O_xyz": "O 0.00 0.00 0.00; Ga -1.10 -0.72 -1.19; Zn 1.59 0.89 -0.32; Ga -0.39 -0.05 2.54; O -0.76 -2.47 -0.68; O -1.41 1.38 2.09; O -2.80 -0.31 -0.64; Ga 0.25 -2.77 0.87; O 1.53 2.50 0.63; O -0.53 -1.87 2.30; O 2.82 -0.34 -1.11; O 1.43 0.33 2.72; Zn -2.83 1.11 0.74; O 2.07 -2.70 0.62", "imaginary_wavenumber_cm⁻¹": 47}, "end": {"metals_about_the_emptied_site": "Ga2Zn"}, "end_over_the_start_eV": {"r²SCAN": 0.92, "HSE06": 0.93, "DD-PBE0": 0.91, "HISS": 0.87, "HSE06, relaxed": 0.93}, "barrier_eV": {"r²SCAN": 1.59, "HSE06": 1.62, "DD-PBE0": 1.61, "HISS": 1.53, "HSE06, relaxed": 1.62}, "barrier's_range_across_methods": {"eV": 0.09, "percent_of_their_mean": 6}, "zero-point_change_eV": 0.04, "rates": {"100 °C": {"prefactor_THz": 7.4, "log10_of_the_rate_per_second": {"r²SCAN": -8.6, "HSE06": -9.0, "DD-PBE0": -8.8, "HISS": -7.8, "HSE06, relaxed": -9.0}, "range_in_decades": 1.2}, "250 °C": {"prefactor_THz": 11.0, "log10_of_the_rate_per_second": {"r²SCAN": -2.3, "HSE06": -2.6, "DD-PBE0": -2.4, "HISS": -1.7, "HSE06, relaxed": -2.6}, "range_in_decades": 0.9}, "400 °C": {"prefactor_THz": 13.0, "log10_of_the_rate_per_second": {"r²SCAN": 1.2, "HSE06": 1.0, "DD-PBE0": 1.1, "HISS": 1.6, "HSE06, relaxed": 1.0}, "range_in_decades": 0.7}}}, {"hop": "the vacancy moves", "saddles_on_the_way": 3, "film's_change": {"furthest_move": "O by 2.15 Å", "move_over_0.5_Å": "16 O, 6 Ga and 4 Zn", "bonds_broken": "5 Ga–O and 2 Zn–O", "bonds_made": "3 Ga–O and 3 Zn–O"}, "saddle": {"its_unstable_mode_moves_most": "O", "moving_O's_metals": "Ga at 1.76 Å (4 O), Ga at 1.79 Å (4 O)", "atoms_within_3.5_Å_of_the_moving_O_xyz": "O 0.00 0.00 0.00; Ga 0.59 1.62 0.33; Ga 0.83 -1.43 -0.68; O -0.10 -2.71 0.27; O -0.07 -1.46 -2.33; Zn -1.48 -1.69 1.62; O -0.85 2.73 0.56; O 1.98 1.56 1.56; Ga -0.46 0.27 -2.99; O -1.99 0.84 -2.17; O -2.55 -0.08 1.91; O 2.64 -1.66 -0.85; Zn -2.29 2.20 -0.72; O 1.69 2.82 -0.65", "imaginary_wavenumber_cm⁻¹": 84}, "end": {"metals_about_the_emptied_site": "Ga2Zn"}, "end_over_the_start_eV": {"r²SCAN": 1.35, "HSE06": 1.39, "DD-PBE0": 1.4, "HISS": 1.47, "HSE06, relaxed": 1.38}, "barrier_eV": {"r²SCAN": 1.92, "HSE06": 1.96, "DD-PBE0": 1.97, "HISS": 2.07, "HSE06, relaxed": 1.95}, "barrier's_range_across_methods": {"eV": 0.15, "percent_of_their_mean": 7}, "zero-point_change_eV": 0.0, "other_saddles_that_slow_it": [{"over_r²SCAN's_highest_eV": {"r²SCAN": -0.02, "HSE06": 0.01, "DD-PBE0": 0.03, "HISS": 0.03}, "imaginary_wavenumber_cm⁻¹": 177, "zero-point_change_eV": -0.02, "prefactor_THz": {"100 °C": 58.0, "250 °C": 61.0, "400 °C": 63.0}}], "rates": {"100 °C": {"prefactor_THz": 9.6, "log10_of_the_rate_per_second": {"r²SCAN": -13.0, "HSE06": -13.5, "DD-PBE0": -13.8, "HISS": -15.1, "HSE06, relaxed": -13.5}, "range_in_decades": 2.1}, "250 °C": {"prefactor_THz": 11.0, "log10_of_the_rate_per_second": {"r²SCAN": -5.5, "HSE06": -5.9, "DD-PBE0": -6.1, "HISS": -7.0, "HSE06, relaxed": -5.9}, "range_in_decades": 1.5}, "400 °C": {"prefactor_THz": 11.0, "log10_of_the_rate_per_second": {"r²SCAN": -1.4, "HSE06": -1.7, "DD-PBE0": -1.8, "HISS": -2.5, "HSE06, relaxed": -1.6}, "range_in_decades": 1.2}}, "notes": ["Its rates count the other saddle given too, while the barrier and the prefactor beside them are those of r²SCAN's highest alone. A height over it is from single points at both saddles, as the search left them, with spin tested only at a narrow gap. Relaxed HSE06 takes HSE06's."]}, {"hop": "the vacancy moves", "saddles_on_the_way": 1, "film's_change": {"furthest_move": "O by 1.58 Å", "move_over_0.5_Å": "5 O, 3 Ga and 1 Zn", "bonds_broken": "3 Ga–O and 2 Zn–O", "bonds_made": "2 Ga–O and 2 Zn–O"}, "saddle": {"its_unstable_mode_moves_most": "O", "moving_O's_metals": "Ga at 1.88 Å (4 O), Ga at 1.92 Å (5 O)", "atoms_within_3.5_Å_of_the_moving_O_xyz": "O 0.00 0.00 0.00; Ga 1.14 -1.07 1.05; Ga -0.37 1.05 -1.56; Ga 0.12 1.33 1.97; Ga -1.15 -1.99 -0.75; O 0.23 -0.38 2.60; O -1.99 1.60 -0.85; O 0.33 -2.65 0.61; O 0.57 -0.37 -2.78; O 1.06 2.11 -2.02; O 2.94 -1.07 0.71; O -2.48 -1.03 -1.79; Ga 2.16 0.63 -2.63; O -0.87 2.81 1.86", "imaginary_wavenumber_cm⁻¹": 212}, "end": {"metals_about_the_emptied_site": "Ga3"}, "end_over_the_start_eV": {"r²SCAN": 1.43, "HSE06": 1.54, "DD-PBE0": 1.62, "HISS": 1.77, "HSE06, relaxed": 1.54}, "barrier_eV": {"r²SCAN": 2.01, "HSE06": 2.16, "DD-PBE0": 2.29, "HISS": 2.5, "HSE06, relaxed": 2.16}, "barrier's_range_across_methods": {"eV": 0.49, "percent_of_their_mean": 22}, "zero-point_change_eV": -0.08, "rates": {"100 °C": {"prefactor_THz": 340.0, "log10_of_the_rate_per_second": {"r²SCAN": -12.7, "HSE06": -14.6, "DD-PBE0": -16.4, "HISS": -19.2, "HSE06, relaxed": -14.6}, "range_in_decades": 6.6}, "250 °C": {"prefactor_THz": 250.0, "log10_of_the_rate_per_second": {"r²SCAN": -5.0, "HSE06": -6.4, "DD-PBE0": -7.6, "HISS": -9.7, "HSE06, relaxed": -6.4}, "range_in_decades": 4.7}, "400 °C": {"prefactor_THz": 210.0, "log10_of_the_rate_per_second": {"r²SCAN": -0.7, "HSE06": -1.8, "DD-PBE0": -2.8, "HISS": -4.4, "HSE06, relaxed": -1.8}, "range_in_decades": 3.6}}}]}, {"charge": "0", "start": {"vacant_O_site_in_the_perfect_film": {"its_metals_(and_how_many_O_each_has)": "Ga at 1.85 Å (4 O), Ga at 1.86 Å (4 O), Zn at 1.98 Å (4 O)", "Bader_charge_e": -1.32, "electron's_potential_energy_over_the_mean_at_O_eV": -0.06}, "trapped_electrons": {"of_the_highest_filled_level": "Ga with 3 O has 18% (and gains 0.63 e), Ga with 3 O has 17% (and gains 0.61 e)", "closest_of_those_metals": "Ga–Ga at 2.67 Å, against 3.39 in the perfect film"}}, "search": "13 relaxations at neighbouring places, 16 NEBs and 19 saddles", "ionising": "It can give electrons to the conduction band. In r²SCAN the lowest such way found has its top 2.06 eV over the start. That is only an upper bound, and has no rate, since the band lies well over its true edge at this k-point.", "hops": [{"hop": "the vacancy moves", "saddles_on_the_way": 2, "film's_change": {"furthest_move": "O by 3.16 Å", "move_over_0.5_Å": "2 O and 1 Ga", "bonds_broken": "2 Ga–O and 1 Zn–O", "bonds_made": "2 Ga–O and 1 Zn–O"}, "saddle": {"its_unstable_mode_moves_most": "O", "moving_O's_metals": "Ga at 1.81 Å (4 O), Zn at 2.00 Å (4 O)", "atoms_within_3.5_Å_of_the_moving_O_xyz": "O 0.00 0.00 0.00; Ga -1.41 1.08 0.36; Zn 1.71 -0.40 0.95; Ga -0.94 -1.86 1.17; Ga 1.72 1.19 -1.29; O 0.52 -1.47 2.21; O -2.53 0.98 -1.13; O 2.38 -1.72 -0.32; O 0.84 0.63 -2.88; Zn 0.94 -2.75 -1.11; Zn -0.83 -0.76 -3.08; O -1.39 3.00 -0.11; O -0.44 -3.34 0.23; O -2.21 1.65 1.96", "imaginary_wavenumber_cm⁻¹": 356}, "end": {"trapped_electrons": {"of_the_highest_filled_level": "Ga with 3 O has 21% (and gains 0.64 e), Ga with 3 O has 19% (and gains 0.60 e)", "closest_of_those_metals": "Ga–Ga at 2.48 Å, against 3.24 in the perfect film"}, "metals_about_the_emptied_site": "Ga3"}, "end_over_the_start_eV": {"r²SCAN": -0.41, "HSE06": -0.42, "DD-PBE0": -0.42, "HISS": -0.44, "HSE06, relaxed": -0.42}, "barrier_eV": {"r²SCAN": 1.86, "HSE06": 2.14, "DD-PBE0": 2.37, "HISS": 2.64, "HSE06, relaxed": 2.14}, "barrier's_range_across_methods": {"eV": 0.78, "percent_of_their_mean": 35}, "zero-point_change_eV": -0.09, "rates": {"100 °C": {"prefactor_THz": 870.0, "log10_of_the_rate_per_second": {"HSE06": -14.0, "DD-PBE0": -17.1, "HISS": -20.7, "HSE06, relaxed": -14.0}, "range_in_decades": 6.7}, "250 °C": {"prefactor_THz": 630.0, "log10_of_the_rate_per_second": {"HSE06": -5.8, "DD-PBE0": -8.1, "HISS": -10.6, "HSE06, relaxed": -5.8}, "range_in_decades": 4.8}, "400 °C": {"prefactor_THz": 550.0, "log10_of_the_rate_per_second": {"HSE06": -1.3, "DD-PBE0": -3.0, "HISS": -5.0, "HSE06, relaxed": -1.3}, "range_in_decades": 3.7}}, "notes": ["At the saddle, in r²SCAN, the highest filled level lies over the conduction edge or within 0.3 eV of it, so in a larger cell the band may take its electrons.", "At the saddle, in DD-PBE0 and HISS, two electrons are unpaired, though the structure was found without spin."]}]}], "note_on_the_runs": "A run of rough relaxations has up to four, with the time of all and the steps of the longest.", "run_times": ["rough r²SCAN relaxations of a search, in our DFT code, 10 runs (167 atoms): 168 to 1,453 s each on 4 vCPUs (AMD EPYC, Intel Xeon).", "rough r²SCAN bands, with their saddles and descents, in our DFT code, 67 runs (167 atoms): 206 to 7,075 s each on 4 vCPUs (AMD EPYC, Intel Xeon).", "rough r²SCAN bands, with their saddles and descents, in our DFT code, 7 runs (167 atoms): 161 to 1,225 s each on 8 vCPUs (AMD EPYC, AMD EPYC 9755, Intel Xeon).", "a rough r²SCAN saddle and its descents, in our DFT code, 2 runs (167 atoms): 374 to 506 s each on 4 vCPUs (Intel Xeon).", "r²SCAN saddle search and single point, in our DFT code (167 atoms): 451 s on 8 vCPUs (AMD EPYC 9755).", "single points in HSE06, DD-PBE0, HISS, with the search for lower states, in our DFT code, 10 runs (167 atoms): 36 to 181 s each on one H100.", "HSE06 saddle search and single point, in our DFT code, 5 runs (167 atoms): 24 to 29 s each on one H100.", "r²SCAN relaxation and single point, in our DFT code (167 atoms): 220 s on 8 vCPUs (AMD EPYC 9755).", "HSE06 relaxation and single point, in our DFT code, 5 runs (167 atoms): 20 to 27 s each on one H100.", "the whole cell's rough r²SCAN force constants, by finite differences, in our DFT code, 8 runs (167 atoms): 150 to 169 s each on one H100.", "r²SCAN saddle search and single point, in our DFT code, 5 runs (167 atoms): 13 to 24 s each on one H100.", "r²SCAN relaxation and single point, in our DFT code, 4 runs (167 atoms): 12 to 20 s each on one H100.", "single points in r²SCAN, HSE06, DD-PBE0, HISS, with the search for lower states, in our DFT code, 2 runs (167 atoms): 53 to 59 s each on one H100."]}